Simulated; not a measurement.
{"formula": "HfNi5Sb", "space_group": "P4/mmm", "property": "orbital make-up of the electronic states", "method": {"name": "r²SCAN, with Löwdin's projections of the states", "program": "our DFT code", "known_error": "In our tests on 61 crystals, our DFT code and VASP agreed within 0.05 eV on a centre and 1 point on a share nine times in ten, but another choice of orbitals often changes a share by 10 to 60% of itself, and typically moves a centre by 0.1 eV, or by 0.3 for an early metal's d and 0.7 for a metal's p."}, "notes": ["Our DFT code projects the states on free atoms' orbitals, made orthogonal by Löwdin's method, and our own script averages over energy, so counts and shares are approximate.", "A shell's centre is the mean energy of the middle 80% of its filled states, over all its element's atoms, and its marks are the means around their 10% and 90% points. Its count includes its share of the bonds, so a formally empty shell has one too.", "Energies are from the Fermi level, and states are counted down to −12 eV, or −17 for Hf 5d, Sb 5s and Sb 5p. A shell may have gaps between its marks, so its centre is a mean and needn't be a level. Weight in a distant band can pull a mark far out, and the centre too.", "Densities of states are of both spins, and are converged to about 5%, except beside narrow peaks and in dips. Those at the Fermi level are averaged over about 0.1 eV, so beside a steep edge they take in its tail.", "The rest of the states lies in shells that aren't named, such as most elements' outer s, or in no orbital, as between the atoms. Most metals' empty p shells aren't projected on, so their neighbours' counts and shares take in part of that weight.", "These states are calculated without spin–orbit coupling, which would split Hf 5d and Sb 5p."], "values": {"filled_shells": {"Hf 5d": {"electrons_per_atom": 3.2, "centre_eV": -3.39, "lower_mark_eV": -5.2, "upper_mark_eV": -1.5}, "Ni 3d": {"electrons_per_atom": 8.9, "centre_eV": -2.22, "lower_mark_eV": -3.8, "upper_mark_eV": -1.1}, "Sb 5s": {"electrons_per_atom": 1.7, "centre_eV": -10.49, "lower_mark_eV": -11.8, "upper_mark_eV": -4.5}, "Sb 5p": {"electrons_per_atom": 3.7, "centre_eV": -4.4, "lower_mark_eV": -6.5, "upper_mark_eV": -1.5}}, "states_at_the_fermi_level_per_eV_per_atom": 0.49, "mean_states_per_eV_per_atom_in_ranges_from_the_fermi_level": {"−1.5 to 0 eV": 1.1, "−0.3 to 0 eV": 0.45, "0 to 0.3 eV": 0.42, "0 to 1.5 eV": 0.56}, "shares_at_the_fermi_level_percent": {"Ni 3d": 63, "Sb 5p": 10, "Hf 5d": 7, "Sb 5s": 3, "the rest": 18}, "states_at_the_fermi_level_per_eV_per_atom_of_its_element": {"Hf 5d": 0.23, "Ni 3d": 0.43, "Sb 5s": 0.091, "Sb 5p": 0.34}}, "structure": {"cell": {"a": 3.688, "c": 7.215}, "sites": [["Hf", "1a", 0, 0, 0], ["Ni", "1c", 0.5, 0.5, 0], ["Ni", "4i", 0, 0.5, 0.2556], ["Sb", "1d", 0.5, 0.5, 0.5]], "relaxed_in": "r²SCAN", "starting_structure": "a guess, made by putting other elements into a known structure and scaling its cell"}, "ground_state": {"method": "r²SCAN", "program": "our DFT code", "energy_above_hull_meV_per_atom": 112, "magnetic_order": "none"}, "notes_on_the_results": {"notes": ["Within 1.5 eV of the Fermi level the density of states, per eV and atom and averaged over about 0.1 eV, is highest (3.11) at −1.45 eV. It stays above half of that from −2.58 to −1.18 eV, which reaches beyond those 1.5 eV. Within 1.5 eV of the Fermi level it is lowest (0.19) at −0.35 eV."]}, "run_times": {"this_property": ["Our DFT code, r²SCAN single point with density of states (7 atoms, 500 k-points, 2,916-point k-mesh for the density of states): 37 s on 4 vCPUs (AMD EPYC)."]}}